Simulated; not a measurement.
{"film": "TaSi2", "about": "The clean faces of a conductor for atomic layer deposition.", "method": "Plane-wave PAW DFT, with no Hubbard U or spin–orbit coupling. rev-vdW-DF2 made the structures, and the other functionals are single points on those. Each energy had a search for lower electronic states, and is extrapolated to no smearing. optB88-vdW is close kin to rev-vdW-DF2, so their agreement shows little, and RPBE has no dispersion, which leaves layered and molecular crystals strained or unbound. Each slab is at least 12 Å thick, with the same ending on both sides and its middle held, and was shaken and relaxed in the face's smallest cell, so no larger reconstruction was searched. optB88-vdW and RPBE have spin on a slab only where rev-vdW-DF2 found a moment. Only up to nine faces with the smallest cells were tried, and none whose two sides can't be alike. Surface energies are at the middle of the range of chemical potentials, whose limits are where the film lies beside its neighbours among the solids that were calculated, by each functional's static energies. The indices are those of a cell with sides of 4.800, 4.800 and 6.586 Å.", "lab_check": "These surface energies and work functions haven't been checked against measurements.", "crystal_in_rev-vdW-DF2": {"space_group": "P6_422 (181)", "cell_of_the_indices": {"a_Å": 4.8, "b_Å": 4.8, "c_Å": 6.586, "alpha": 90.0, "beta": 90.0, "gamma": 120.0}}, "Si-poor_and_rich_neighbours": {"rev-vdW-DF2": ["Ta5Si3", "Si"], "r²SCAN+rVV10": ["Ta5Si3", "Si"], "optB88-vdW": ["Ta5Si3", "Si"], "RPBE": ["Ta5Si3", "Si"]}, "faces": [{"face": "(10-12), ending 5", "outer_planes_as_cut_with_their_depths_in_Å": "Si2 0.0; Si 0.5; TaSi 0.9; Ta 1.3", "cell_in_Å²": 50.9, "surface_energy_in_J/m²": {"rev-vdW-DF2": 2.06, "r²SCAN+rVV10": 2.22, "optB88-vdW": 1.89, "RPBE": 1.7}, "rev-vdW-DF2_at_the_Si-poor_and_rich_limits": [2.1, 2.01], "work_function_in_eV": {"rev-vdW-DF2": 4.93, "r²SCAN+rVV10": 4.89, "optB88-vdW": 4.94, "RPBE": 4.67}, "largest_move_in_rev-vdW-DF2_in_Å": 0.38}, {"face": "(10-11), ending 6", "outer_planes_as_cut_with_their_depths_in_Å": "Si 0.0; Si 0.1; Si 0.7; TaSi 1.2", "cell_in_Å²": 37.4, "surface_energy_in_J/m²": {"rev-vdW-DF2": 2.17, "r²SCAN+rVV10": 2.36, "optB88-vdW": 1.99, "RPBE": 1.82}, "rev-vdW-DF2_at_the_Si-poor_and_rich_limits": [2.23, 2.11], "work_function_in_eV": {"rev-vdW-DF2": 5.05, "r²SCAN+rVV10": 5.03, "optB88-vdW": 5.06, "RPBE": 4.81}, "largest_move_in_rev-vdW-DF2_in_Å": 0.83}, {"face": "(10-12), ending 4", "outer_planes_as_cut_with_their_depths_in_Å": "Si 0.0; Si2 0.5; Si 0.9; TaSi 1.3", "cell_in_Å²": 50.9, "surface_energy_in_J/m²": {"rev-vdW-DF2": 2.17, "r²SCAN+rVV10": 2.37, "optB88-vdW": 2.01, "RPBE": 1.82}, "rev-vdW-DF2_at_the_Si-poor_and_rich_limits": [2.26, 2.08], "work_function_in_eV": {"rev-vdW-DF2": 5.09, "r²SCAN+rVV10": 5.07, "optB88-vdW": 5.11, "RPBE": 4.84}, "largest_move_in_rev-vdW-DF2_in_Å": 0.45}, {"face": "(10-10), ending 6", "outer_planes_as_cut_with_their_depths_in_Å": "Si2 0.0; Si 0.7; Ta2 1.4; Si 2.2", "cell_in_Å²": 31.6, "surface_energy_in_J/m²": {"rev-vdW-DF2": 2.18, "r²SCAN+rVV10": 2.37, "optB88-vdW": 2.03, "RPBE": 1.84}, "rev-vdW-DF2_at_the_Si-poor_and_rich_limits": [2.25, 2.11], "work_function_in_eV": {"rev-vdW-DF2": 4.62, "r²SCAN+rVV10": 4.57, "optB88-vdW": 4.64, "RPBE": 4.38}, "largest_move_in_rev-vdW-DF2_in_Å": 0.35}, {"face": "(11-21), ending 3", "outer_planes_as_cut_with_their_depths_in_Å": "Si 0.0; TaSi 0.1; TaSi2 0.4; TaSi 0.8", "cell_in_Å²": 58.3, "surface_energy_in_J/m²": {"rev-vdW-DF2": 2.18, "r²SCAN+rVV10": 2.35, "optB88-vdW": 2.0, "RPBE": 1.81}, "work_function_in_eV": {"rev-vdW-DF2": 4.59, "r²SCAN+rVV10": 4.46, "optB88-vdW": 4.59, "RPBE": 4.25}, "largest_move_in_rev-vdW-DF2_in_Å": 0.3}, {"face": "(10-11), ending 5", "outer_planes_as_cut_with_their_depths_in_Å": "Si 0.0; Si 0.6; Si 0.7; Si 1.3", "cell_in_Å²": 37.4, "surface_energy_in_J/m²": {"rev-vdW-DF2": 2.21, "r²SCAN+rVV10": 2.44, "optB88-vdW": 2.06, "RPBE": 1.87}, "rev-vdW-DF2_at_the_Si-poor_and_rich_limits": [2.33, 2.09], "work_function_in_eV": {"rev-vdW-DF2": 5.15, "r²SCAN+rVV10": 5.13, "optB88-vdW": 5.17, "RPBE": 4.91}, "largest_move_in_rev-vdW-DF2_in_Å": 0.4}, {"face": "(11-20), ending 2", "outer_planes_as_cut_with_their_depths_in_Å": "Si2 0.0; Ta2Si2 0.1; TaSi2 1.3; Si2 2.4", "cell_in_Å²": 54.8, "surface_energy_in_J/m²": {"rev-vdW-DF2": 2.25, "r²SCAN+rVV10": 2.41, "optB88-vdW": 2.07, "RPBE": 1.87}, "work_function_in_eV": {"rev-vdW-DF2": 4.41, "r²SCAN+rVV10": 4.27, "optB88-vdW": 4.42, "RPBE": 4.07}, "largest_move_in_rev-vdW-DF2_in_Å": 0.2}, {"face": "(10-10), ending 3", "outer_planes_as_cut_with_their_depths_in_Å": "Si 0.0; Si2 0.7; Ta 1.3; Si2 2.0", "cell_in_Å²": 31.6, "surface_energy_in_J/m²": {"rev-vdW-DF2": 2.33, "r²SCAN+rVV10": 2.56, "optB88-vdW": 2.21, "RPBE": 1.98}, "rev-vdW-DF2_at_the_Si-poor_and_rich_limits": [2.47, 2.19], "work_function_in_eV": {"rev-vdW-DF2": 4.83, "r²SCAN+rVV10": 4.79, "optB88-vdW": 4.85, "RPBE": 4.59}, "largest_move_in_rev-vdW-DF2_in_Å": 0.14}, {"face": "(10-11), ending 1", "outer_planes_as_cut_with_their_depths_in_Å": "Si 0.0; TaSi 0.5; Ta 1.1; TaSi 1.7", "cell_in_Å²": 37.4, "surface_energy_in_J/m²": {"rev-vdW-DF2": 2.33, "r²SCAN+rVV10": 2.5, "optB88-vdW": 2.11, "RPBE": 1.94}, "rev-vdW-DF2_at_the_Si-poor_and_rich_limits": [2.28, 2.39], "work_function_in_eV": {"rev-vdW-DF2": 4.73, "r²SCAN+rVV10": 4.64, "optB88-vdW": 4.74, "RPBE": 4.42}, "largest_move_in_rev-vdW-DF2_in_Å": 0.21}, {"face": "(10-10), ending 4", "outer_planes_as_cut_with_their_depths_in_Å": "Si2 0.0; Ta 0.7; Si2 1.3; Si 2.0", "cell_in_Å²": 31.6, "surface_energy_in_J/m²": {"rev-vdW-DF2": 2.41, "r²SCAN+rVV10": 2.63, "optB88-vdW": 2.25, "RPBE": 2.06}, "rev-vdW-DF2_at_the_Si-poor_and_rich_limits": [2.48, 2.34], "work_function_in_eV": {"rev-vdW-DF2": 4.82, "r²SCAN+rVV10": 4.75, "optB88-vdW": 4.83, "RPBE": 4.55}, "largest_move_in_rev-vdW-DF2_in_Å": 0.21}, {"face": "(10-11), ending 4", "outer_planes_as_cut_with_their_depths_in_Å": "TaSi 0.0; Si 0.5; Si 1.1; Si 1.2", "cell_in_Å²": 37.4, "surface_energy_in_J/m²": {"rev-vdW-DF2": 2.44, "r²SCAN+rVV10": 2.64, "optB88-vdW": 2.27, "RPBE": 2.07}, "rev-vdW-DF2_at_the_Si-poor_and_rich_limits": [2.5, 2.38], "work_function_in_eV": {"rev-vdW-DF2": 4.3, "r²SCAN+rVV10": 4.13, "optB88-vdW": 4.31, "RPBE": 3.93}, "largest_move_in_rev-vdW-DF2_in_Å": 0.39}, {"face": "(11-20), ending 1", "outer_planes_as_cut_with_their_depths_in_Å": "TaSi2 0.0; Si2 1.1; Ta2 1.2; Si2 1.3", "cell_in_Å²": 54.8, "surface_energy_in_J/m²": {"rev-vdW-DF2": 2.44, "r²SCAN+rVV10": 2.61, "optB88-vdW": 2.26, "RPBE": 2.06}, "work_function_in_eV": {"rev-vdW-DF2": 4.49, "r²SCAN+rVV10": 4.35, "optB88-vdW": 4.49, "RPBE": 4.15}, "largest_move_in_rev-vdW-DF2_in_Å": 0.3}, {"face": "(0001)", "outer_planes_as_cut_with_their_depths_in_Å": "TaSi2 0.0; TaSi2 2.2; TaSi2 4.4; TaSi2 6.6", "cell_in_Å²": 20.0, "surface_energy_in_J/m²": {"rev-vdW-DF2": 2.56, "r²SCAN+rVV10": 2.78, "optB88-vdW": 2.39, "RPBE": 2.16}, "work_function_in_eV": {"rev-vdW-DF2": 4.45, "r²SCAN+rVV10": 4.29, "optB88-vdW": 4.45, "RPBE": 4.1}, "largest_move_in_rev-vdW-DF2_in_Å": 0.16}, {"face": "(11-21), ending 2", "outer_planes_as_cut_with_their_depths_in_Å": "Si 0.0; TaSi 0.1; Si 1.5; TaSi 1.6", "cell_in_Å²": 58.3, "surface_energy_in_J/m²": {"rev-vdW-DF2": 2.69, "r²SCAN+rVV10": 2.91, "optB88-vdW": 2.49, "RPBE": 2.32}, "work_function_in_eV": {"rev-vdW-DF2": 4.58, "r²SCAN+rVV10": 4.45, "optB88-vdW": 4.59, "RPBE": 4.25}, "largest_move_in_rev-vdW-DF2_in_Å": 0.39}, {"face": "(10-12), ending 3", "outer_planes_as_cut_with_their_depths_in_Å": "TaSi 0.0; Si 0.4; Si 0.8; Si 0.9", "cell_in_Å²": 50.9, "surface_energy_in_J/m²": {"rev-vdW-DF2": 2.7, "r²SCAN+rVV10": 2.96, "optB88-vdW": 2.52, "RPBE": 2.33}, "rev-vdW-DF2_at_the_Si-poor_and_rich_limits": [2.75, 2.66], "work_function_in_eV": {"rev-vdW-DF2": 4.55, "r²SCAN+rVV10": 4.43, "optB88-vdW": 4.57, "RPBE": 4.21}, "largest_move_in_rev-vdW-DF2_in_Å": 0.32}, {"face": "(10-10), ending 5", "outer_planes_as_cut_with_their_depths_in_Å": "Ta 0.0; Si2 0.7; Si 1.3; Ta2 2.1", "cell_in_Å²": 31.6, "surface_energy_in_J/m²": {"rev-vdW-DF2": 2.76, "r²SCAN+rVV10": 2.99, "optB88-vdW": 2.52, "RPBE": 2.38}, "rev-vdW-DF2_at_the_Si-poor_and_rich_limits": [2.69, 2.83], "work_function_in_eV": {"rev-vdW-DF2": 4.1, "r²SCAN+rVV10": 3.89, "optB88-vdW": 4.12, "RPBE": 3.69}, "largest_move_in_rev-vdW-DF2_in_Å": 0.29}, {"face": "(10-12), ending 6", "outer_planes_as_cut_with_their_depths_in_Å": "Si 0.0; TaSi 0.4; Ta 0.8; TaSi 1.3", "cell_in_Å²": 50.9, "surface_energy_in_J/m²": {"rev-vdW-DF2": 2.76, "r²SCAN+rVV10": 2.99, "optB88-vdW": 2.54, "RPBE": 2.37}, "rev-vdW-DF2_at_the_Si-poor_and_rich_limits": [2.72, 2.8], "work_function_in_eV": {"rev-vdW-DF2": 4.54, "r²SCAN+rVV10": 4.46, "optB88-vdW": 4.55, "RPBE": 4.2}, "largest_move_in_rev-vdW-DF2_in_Å": 0.26, "magnetic_in": ["r²SCAN+rVV10"]}, {"face": "(11-21), ending 1", "outer_planes_as_cut_with_their_depths_in_Å": "TaSi2 0.0; Si 0.3; TaSi 0.4; Si 1.8", "cell_in_Å²": 58.3, "surface_energy_in_J/m²": {"rev-vdW-DF2": 2.77, "r²SCAN+rVV10": 3.01, "optB88-vdW": 2.57, "RPBE": 2.38}, "work_function_in_eV": {"rev-vdW-DF2": 4.5, "r²SCAN+rVV10": 4.37, "optB88-vdW": 4.51, "RPBE": 4.17}, "largest_move_in_rev-vdW-DF2_in_Å": 0.17}, {"face": "(10-10), ending 1", "outer_planes_as_cut_with_their_depths_in_Å": "Si 0.0; Ta2 0.8; Si 1.5; Si2 2.2", "cell_in_Å²": 31.6, "surface_energy_in_J/m²": {"rev-vdW-DF2": 2.79, "r²SCAN+rVV10": 3.02, "optB88-vdW": 2.56, "RPBE": 2.4}, "rev-vdW-DF2_at_the_Si-poor_and_rich_limits": [2.72, 2.86], "work_function_in_eV": {"rev-vdW-DF2": 4.62, "r²SCAN+rVV10": 4.48, "optB88-vdW": 4.63, "RPBE": 4.26}, "largest_move_in_rev-vdW-DF2_in_Å": 0.15}, {"face": "(10-11), ending 2", "outer_planes_as_cut_with_their_depths_in_Å": "TaSi 0.0; Ta 0.6; TaSi 1.2; Si 1.7", "cell_in_Å²": 37.4, "surface_energy_in_J/m²": {"rev-vdW-DF2": 2.88, "r²SCAN+rVV10": 3.07, "optB88-vdW": 2.63, "RPBE": 2.48}, "rev-vdW-DF2_at_the_Si-poor_and_rich_limits": [2.76, 3.0], "work_function_in_eV": {"rev-vdW-DF2": 4.31, "r²SCAN+rVV10": 4.21, "optB88-vdW": 4.32, "RPBE": 3.92}, "largest_move_in_rev-vdW-DF2_in_Å": 0.29, "magnetic_in": ["r²SCAN+rVV10"]}, {"face": "(10-12), ending 2", "outer_planes_as_cut_with_their_depths_in_Å": "Ta 0.0; Ta 0.4; Si 0.5; Si 0.8", "cell_in_Å²": 50.9, "surface_energy_in_J/m²": {"rev-vdW-DF2": 2.92, "r²SCAN+rVV10": 3.13, "optB88-vdW": 2.68, "RPBE": 2.53}, "rev-vdW-DF2_at_the_Si-poor_and_rich_limits": [2.87, 2.96], "work_function_in_eV": {"rev-vdW-DF2": 4.29, "r²SCAN+rVV10": 4.19, "optB88-vdW": 4.31, "RPBE": 3.93}, "largest_move_in_rev-vdW-DF2_in_Å": 1.45, "magnetic_in": ["r²SCAN+rVV10"], "doubt": "Its atoms moved far, so it's no longer the ending that was cut."}, {"face": "(10-12), ending 1", "outer_planes_as_cut_with_their_depths_in_Å": "TaSi 0.0; Ta 0.5; TaSi 0.9; Si 1.3", "cell_in_Å²": 50.9, "surface_energy_in_J/m²": {"rev-vdW-DF2": 3.07, "r²SCAN+rVV10": 3.31, "optB88-vdW": 2.83, "RPBE": 2.68}, "rev-vdW-DF2_at_the_Si-poor_and_rich_limits": [2.99, 3.16], "work_function_in_eV": {"rev-vdW-DF2": 4.17, "r²SCAN+rVV10": 4.11, "optB88-vdW": 4.19, "RPBE": 3.79}, "largest_move_in_rev-vdW-DF2_in_Å": 0.99, "magnetic_in": ["r²SCAN+rVV10"]}, {"face": "(10-11), ending 3", "outer_planes_as_cut_with_their_depths_in_Å": "Ta 0.0; TaSi 0.6; Si 1.1; Si 1.7", "cell_in_Å²": 37.4, "surface_energy_in_J/m²": {"rev-vdW-DF2": 3.08, "r²SCAN+rVV10": 3.31, "optB88-vdW": 2.86, "RPBE": 2.69}, "rev-vdW-DF2_at_the_Si-poor_and_rich_limits": [3.02, 3.14], "work_function_in_eV": {"rev-vdW-DF2": 3.96, "r²SCAN+rVV10": 3.79, "optB88-vdW": 3.97, "RPBE": 3.52}, "largest_move_in_rev-vdW-DF2_in_Å": 0.33, "magnetic_in": ["r²SCAN+rVV10"]}, {"face": "(10-10), ending 2", "outer_planes_as_cut_with_their_depths_in_Å": "Ta2 0.0; Si 0.8; Si2 1.4; Ta 2.1", "cell_in_Å²": 31.6, "surface_energy_in_J/m²": {"rev-vdW-DF2": 3.37, "r²SCAN+rVV10": 3.59, "optB88-vdW": 3.1, "RPBE": 2.95}, "rev-vdW-DF2_at_the_Si-poor_and_rich_limits": [3.23, 3.51], "work_function_in_eV": {"rev-vdW-DF2": 4.27, "r²SCAN+rVV10": 4.1, "optB88-vdW": 4.29, "RPBE": 3.86}, "largest_move_in_rev-vdW-DF2_in_Å": 0.18, "magnetic_in": ["r²SCAN+rVV10"]}], "lowest": {"rev-vdW-DF2": "(10-12), ending 5", "r²SCAN+rVV10": "(10-12), ending 5", "optB88-vdW": "(10-12), ending 5", "RPBE": "(10-12), ending 5"}, "lowest_slab_in_rev-vdW-DF2": {"cell": {"a_Å": 4.8, "b_Å": 10.606, "c_Å": 26.0, "alpha": 90.0, "beta": 90.0, "gamma": 90.0}, "fractional_positions": "Si 0.2470 0.2459 0.2371; Si 0.8105 0.9319 0.2381; Si 0.0105 0.5360 0.2515; Si 0.2499 0.8176 0.2631; Ta 0.7511 0.1606 0.2674; Ta 0.4991 0.4381 0.2844; Ta 0.7445 0.7253 0.2982; Si 0.2470 0.0507 0.2914; Si 0.0003 0.3474 0.3102; Si 0.7343 0.9574 0.3304; Si 0.2447 0.6225 0.3279; Si 0.4970 0.2303 0.3495; Si 0.7654 0.5201 0.3633; Ta 0.2459 0.8529 0.3645; Ta 0.0002 0.1318 0.3808; Ta 0.2539 0.4168 0.3967; Si 0.7610 0.7473 0.3971; Si 0.4991 0.0370 0.4123; Si 0.2389 0.6504 0.4293; Si 0.7388 0.3125 0.4308; Si 0.0000 0.9257 0.4481; Si 0.2611 0.2147 0.4624; Ta 0.7500 0.5457 0.4632; Ta 0.5000 0.8279 0.4797; Ta 0.7500 0.1100 0.4962; Si 0.2611 0.4411 0.4970; Si 0.0000 0.7300 0.5113; Si 0.7388 0.3432 0.5286; Si 0.2389 0.0053 0.5301; Si 0.4991 0.6188 0.5471; Si 0.7610 0.9085 0.5623; Ta 0.2539 0.2389 0.5627; Ta 0.0002 0.5239 0.5786; Ta 0.2459 0.8028 0.5949; Si 0.7654 0.1356 0.5960; Si 0.4971 0.4254 0.6099; Si 0.2448 0.0332 0.6314; Si 0.7343 0.6983 0.6290; Si 0.0003 0.3083 0.6492; Si 0.2471 0.6050 0.6680; Ta 0.7446 0.9304 0.6612; Ta 0.4992 0.2176 0.6750; Ta 0.7512 0.4951 0.6920; Si 0.2503 0.8382 0.6963; Si 0.0107 0.1197 0.7079; Si 0.8107 0.7239 0.7213; Si 0.2472 0.4098 0.7223"}, "run_times": ["rev-vdW-DF2 relaxation of a slab, 24 runs (21 to 57 atoms): 47 to 173 s each on 16 vCPUs (AMD EPYC).", "rev-vdW-DF2 single point, with a search for lower electronic states, 24 runs (21 to 57 atoms): 61 to 276 s each on 16 vCPUs (AMD EPYC).", "r²SCAN+rVV10 single point, with a search for lower electronic states, 24 runs (21 to 57 atoms): 122 to 829 s each on 16 vCPUs (AMD EPYC).", "optB88-vdW single point, with a search for lower electronic states, 24 runs (21 to 57 atoms): 19 to 54 s each on 16 vCPUs (AMD EPYC).", "RPBE single point, with a search for lower electronic states, 24 runs (21 to 57 atoms): 16 to 47 s each on 16 vCPUs (AMD EPYC)."]}